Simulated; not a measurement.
{"property": "nucleation of a metal on a surface: a small cluster, flat against heaped", "metal": "Ag", "atoms": 3, "substrate": "bare AlN(10-10)", "series": ["Ag clusters on bare AlN(10-10), by the number of atoms", "Clusters of 3 atoms on bare AlN(10-10), by the metal", "Clusters of 3 Ag atoms, by the substrate"], "slab": "The slab was cut from the bulk crystal, with 4 bilayers and a bare, relaxed back. The lowest 2 are held. Its cell has 96 atoms.", "method": "Plane-wave PAW DFT, with a dipole correction, a 2×2 k-mesh and 0.03 eV of Gaussian smearing, from which the energies are extrapolated to none. r²SCAN+rVV10 (cutoff 510 eV) chose the structures. PBEsol (510 eV) and rev-vdW-DF2 (510 eV) relaxed those again wherever they give a value, with no wider search. All are on r²SCAN+rVV10's lattice. In the DFT code each final energy had a search for lower electronic states with collinear spins, which doesn't try every magnetic order. There is no spin–orbit, zero-point or thermal term, and no vibrations were calculated. The free atom is in each method's lowest state, which needn't be the real atom's.", "search": "The learned potentials PET-MAD-S v1.6.0 and PET-OMat-S v1.0.0 (with D3) and a third one relaxed 370 random, grown and altered starts, and any that split or came within 4.3 Å of its periodic image was dropped. r²SCAN+rVV10 at 450 eV on a 1×1 k-mesh shifted off Γ began to relax 18 of their low structures, and went on with 11, of which 3 had the full settings. A potential also chose some of the relaxations' steps, but every structure here ends on DFT's own forces (at most 0.06 eV/Å, or 0.08 in the other relaxed methods).", "definitions": "A cluster is heaped if an atom sits on top of others, or stands over 1.2 Å above one and clearly further from the slab, so an upright one counts. Any other is called flat, and can be tilted, puckered or even three-dimensional. Either may be a saddle. One under which a bond of the slab has parted counts apart, as reacted. Reactions, alloying and defects weren't searched for. But for their difference, the energies are of the lower of flat and heaped, and a positive binding is a gain.", "known_errors": "This method missed our own marks against measurements. In r²SCAN+rVV10, dimers' binding on metals had a median error of 47% (0.09 eV; always guessing the measured median gives 34%), too strong in 6 of 14, with the right sign in 10 of 11 changes over 0.1 eV. Lone atoms' binding, nearly all on metals, had a median error of 26% (0.53 eV; always guessing the measured median gives 15%), too strong in 21 of 26, with the right sign in 48 of 62 changes over 0.1 eV. Whether the flat cluster of six is the lower gave the observed wetting in 50 of 59 pairs, and wrongly said 'wets' in 9 and 'does not wet' in 0, while guessing that metals alone are wetted gets 50. No nitride, silica or passivated face was among these. A search of twice the effort from another seed, on 25 random pairs of this sort, ended over 0.1 eV lower for 8 of 129 structures and as much higher for 1 (by at most 1.2 eV, or 11% of that one's binding against free atoms). It found 6 forms that the first hadn't, and missed 3. With a denser mesh (and a metal one layer thicker) or a wider sheet, the binding per atom of 12 clusters of four against free atoms moved by at most 0.09 eV (2%). Heaped less flat moved by at most 0.11 eV (10% of its mean size), but for one case whose new search missed the lowest heap, by 2.0 eV.", "energies_eV": {"heaped less flat, for the whole cluster (positive if flat is lower)": {"r²SCAN+rVV10": 0.89, "PBEsol": 0.85, "rev-vdW-DF2": 0.74}, "binding per atom, against lone adatoms": {"r²SCAN+rVV10": 0.59, "PBEsol": 0.66, "rev-vdW-DF2": 0.57}, "binding of the last atom, against a lone adatom": {"r²SCAN+rVV10": 0.58, "PBEsol": 0.61, "rev-vdW-DF2": 0.49}, "energy per atom over the bulk metal": {"r²SCAN+rVV10": 0.91, "PBEsol": 0.85, "rev-vdW-DF2": 0.75}, "binding per atom, against free atoms": {"r²SCAN+rVV10": 2.27, "PBEsol": 2.24, "rev-vdW-DF2": 2.01}}, "agreement_on_the_sign": {"heaped less flat, for the whole cluster (positive if flat is lower)": "all 3 methods agree", "binding per atom, against lone adatoms": "all 3 methods agree"}, "changes_of_form": ["Of the heaped structures that r²SCAN+rVV10 followed, 6 became flat. So the one that is given may be barely stable, or a saddle."], "structures_in_r²SCAN+rVV10": {"surface_cell_ang": [[10.56, 0.0], [-4.69, 8.77]], "flat": {"shape": "planar", "raised_atoms": 0, "distances_between_neighbours_ang": [2.68, 2.68, 2.86], "each_atom's_nearest_in_the_slab_ang": ["N 2.28", "Al 2.74, Al 2.74, N 3.06, N 3.06", "N 2.28"], "heights_over_the_clean_slab's_highest_atom_but_H_ang": [1.85, 2.23, 1.85], "largest_move_of_a_slab_atom_but_H_ang": 0.19, "bader_charge_e": -0.27, "atoms'_Hirshfeld_moments_muB": [-0.2, -0.1, -0.2], "moment_of_the_cell_muB": -1.0, "highest_filled_and_lowest_empty_level_on_the_mesh_from_the_vacuum_eV": [-3.76, -3.15], "binding_within_the_cluster_lifted_off_and_frozen_eV": 2.85, "binding_of_that_frozen_cluster_to_the_slab_eV": 3.95, "distance_to_its_periodic_image_ang": 7.8, "atoms_from_its_middle_ang": ["Ag 1.61 0.02 -0.13", "Ag -0.70 1.32 0.25", "Ag -0.91 -1.33 -0.13"], "nearest_slab_atoms_ang": ["N -0.37 -2.59 -1.95", "N 2.36 -1.13 -1.95", "Al 0.83 1.70 -1.99", "Al -1.87 0.26 -1.99", "N -2.73 1.85 -1.98", "N -0.01 3.30 -1.98", "Al 0.69 -1.29 -2.79", "Al -2.05 -2.78 -2.75", "Al 3.45 0.16 -2.75", "N -0.19 0.37 -2.86", "N -2.91 -1.09 -2.82", "N 2.53 1.82 -2.82"]}, "heaped": {"shape": "planar", "raised_atoms": 1, "distances_between_neighbours_ang": [2.62, 2.73, 2.77], "each_atom's_nearest_in_the_slab_ang": ["N 2.33, Al 2.61", "N 2.35, Al 2.51", "Al 4.43"], "heights_over_the_clean_slab's_highest_atom_but_H_ang": [1.91, 2.22, 4.29], "largest_move_of_a_slab_atom_but_H_ang": 0.17, "bader_charge_e": -0.18, "atoms'_Hirshfeld_moments_muB": [-0.1, -0.1, -0.4], "moment_of_the_cell_muB": -1.0, "highest_filled_and_lowest_empty_level_on_the_mesh_from_the_vacuum_eV": [-3.76, -3.16], "binding_within_the_cluster_lifted_off_and_frozen_eV": 2.86, "binding_of_that_frozen_cluster_to_the_slab_eV": 3.06, "distance_to_its_periodic_image_ang": 7.2, "atoms_from_its_middle_ang": ["Ag 0.82 -1.06 -0.90", "Ag -0.56 1.32 -0.59", "Ag -0.25 -0.26 1.48"], "nearest_slab_atoms_ang": ["N 1.57 -2.25 -2.76", "N -0.77 2.14 -2.78", "Al 0.11 0.51 -2.86", "Al -0.09 -2.46 -3.59", "Al 2.67 -0.98 -3.58", "N -0.97 -0.79 -3.69"]}}, "lone_adatom": {"binding_against_the_free_atom_eV": {"r²SCAN+rVV10": 1.68, "PBEsol": 1.58, "rev-vdW-DF2": 1.44}, "in_r²SCAN+rVV10": {"each_atom's_nearest_in_the_slab_ang": ["N 2.23"], "heights_over_the_clean_slab's_highest_atom_but_H_ang": [1.8], "largest_move_of_a_slab_atom_but_H_ang": 0.21, "bader_charge_e": -0.13, "atoms'_Hirshfeld_moments_muB": [0.5], "moment_of_the_cell_muB": 1.0, "highest_filled_and_lowest_empty_level_on_the_mesh_from_the_vacuum_eV": [-4.57, -3.41]}}, "free_atom's_unpaired_electrons": {"r²SCAN+rVV10": 1.0, "PBEsol": 1.0, "rev-vdW-DF2": 1.0, "HSE06+D3(BJ)": 1.0}, "bulk_metal_cohesive_energy_eV": {"r²SCAN+rVV10": 3.17, "PBEsol": 3.09, "rev-vdW-DF2": 2.77}, "clean_slab_in_r²SCAN+rVV10": {"band_edges_from_the_vacuum_on_a_2x2_mesh_through_Gamma_eV": [-5.83, -2.68]}, "other_runs": "Those of the lone adatom, the clean slab and the other references are in this pair's record of two atoms, and each smaller cluster's in its own.", "run_times": ["relaxations with a learned potential, and not DFT, 4 runs (99 atoms): 1 to 13 s each on one shared H100.", "search for a cluster's structures on the learned potential PET-MAD-S v1.6.0 (99 atoms): 403 s on 8 vCPUs (AMD EPYC).", "search for a cluster's structures on the learned potential PET-OMat-S v1.0.0 (99 atoms): 317 s on 8 vCPUs (AMD EPYC).", "r²SCAN+rVV10 points of a first look at a cluster, in the DFT code, 7 runs (99 atoms): 56 to 184 s each on 8 vCPUs (AMD EPYC, Intel Xeon).", "r²SCAN+rVV10 points of a first look at a cluster (first steps chosen on PET-MAD-S v1.6.0, corrected to them), in the DFT code, 8 runs (99 atoms): 68 to 250 s each on 8 vCPUs (AMD EPYC, Intel Xeon).", "r²SCAN+rVV10 points of a first look at a cluster (first steps chosen on PET-OMat-S v1.0.0, corrected to them), in the DFT code, 3 runs (99 atoms): 131 to 152 s each on 8 vCPUs (AMD EPYC, Intel Xeon).", "r²SCAN+rVV10 points that relax a cluster (first steps chosen on PET-OMat-S v1.0.0, corrected to them), in the DFT code, 3 runs (99 atoms): 29 to 280 s each on 8 vCPUs (AMD EPYC, Intel Xeon).", "r²SCAN+rVV10 points that relax a cluster (first steps chosen on PET-MAD-S v1.6.0, corrected to them), in the DFT code, 4 runs (99 atoms): 248 to 380 s each on 8 vCPUs (AMD EPYC, Intel Xeon).", "r²SCAN+rVV10 points that relax a cluster, in the DFT code, 2 runs (99 atoms): 451 to 460 s each on 8 vCPUs (AMD EPYC, AMD EPYC 9755).", "r²SCAN+rVV10 points that relax a cluster, with the search for lower states (first steps chosen on PET-OMat-S v1.0.0, corrected to them), in the DFT code (99 atoms): 145 s on 16 vCPUs (AMD EPYC).", "r²SCAN+rVV10 points that relax a cluster, with the search for lower states, in the DFT code, 2 runs (99 atoms): 321 to 545 s each on 16 vCPUs (Intel Xeon).", "PBEsol points that relax a cluster, with the search for lower states (first steps chosen on PET-OMat-S v1.0.0, corrected to them), in the DFT code (99 atoms): 229 s on 16 vCPUs (Intel Xeon).", "rev-vdW-DF2 points that relax a cluster, with the search for lower states (first steps chosen on PET-OMat-S v1.0.0, corrected to them), in the DFT code (99 atoms): 111 s on 16 vCPUs (AMD EPYC).", "r²SCAN+rVV10 single points of a cluster lifted off its slab, with the search for lower states, in the DFT code, 2 runs (3 atoms): 84 to 144 s each on 8 vCPUs (AMD EPYC 9755).", "PBEsol points that relax a cluster, with the search for lower states, in the DFT code (99 atoms): 142 s on 16 vCPUs (Intel Xeon).", "rev-vdW-DF2 points that relax a cluster, with the search for lower states, in the DFT code (99 atoms): 178 s on 16 vCPUs (AMD EPYC)."]}